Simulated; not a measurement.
{"property": "cleavage", "host": "InP", "host_structure": "wurtzite", "plane": "(1 0 -1 0)", "series": ["The cleavage of wurtzite InP", "The cleavage of wurtzite crystals on (1 0 -1 0)"], "definition": "The work of separation is the energy to part the crystal at a cut, per unit area, and so is the sum of the two new faces' energies. The rigid one moves the two sides apart with no atom relaxed, and the traction is its slope with the opening. The cut is the one with the lowest relaxed work that was found in the plane's own cell, and the lowest work also counts any wider cell that was searched. Griffith's toughness is the stress intensity at which a sharp mode-I crack on this plane releases the lowest work, by anisotropic elasticity in plane strain. It is given as a range over the directions of the crack's front. It leaves out lattice trapping and plastic flow, so a ductile metal's real toughness is far higher. The z axis is the plane's normal, so a slab's upper face is (1 0 -1 0).", "method": "r²SCAN in VASP 6.6.1 (a patched build), on 20 atoms that are 18.0 Å thick, in a cell of 4.17 × 6.84 Å, with about 12.5 Å of vacuum once they're apart. The learned potential PET-MAD ranked 14 cuts of the plane's own cell, and searched the lowest for other forms, in 58 relaxations from shakes and bursts of heat. It searched 3 doubled cells and the 2×2 one likewise, for reconstructions and stepped cuts, in 1708 more. r²SCAN then relaxed the starts that are listed, and every value and structure here is DFT's. No atom was added or removed, and a reconstruction of a longer period would be missed. Proposed forms in which a layer peels off were left out, since in a metastable crystal they begin another phase. So were clean faces on which the search's heat or hard shakes had put an atom on another element's site, or sunk one metal below another, which takes diffusion. The slab's middle, with 4 of its atoms, was held as in the crystal. The rest was relaxed on 18 k-points, and the energy is on 48 k-points, with Gaussian smearing of 0.1 eV and, where its faces differ, a dipole correction. A relaxation had that only if the slab has a gap and its two vacuum levels differ by over 1 eV. The closed cell has the same points in the plane, and its cut was opened by lengthening its third vector, with fewer points along that as it opens. All values are from plane waves to 600 eV and the PAW datasets In_d_GW and P_h. Stresses were corrected for the basis's Pulay stress. Moments, parallel on each face, were tried on the atoms that lose bonds, in the rigid cut and in any low slab with a gap under 0.6 eV. A magnetic state is given if it's over 4 meV lower, so where moments are just setting in, a traction can be too high by a few per cent of the peak. PBEsol and r²SCAN+rVV10 repeated the key energies, and the traction at r²SCAN's peak, as single points on its structures, strained to their own lattices, but for r²SCAN+rVV10, which is on r²SCAN's. HSE06 repeated the relaxed work on the unstrained structures and 8 k-points, with r²SCAN's change to the finer mesh added. The other functionals had the starting moments of r²SCAN's magnetic states, and tried no others. Bader's charges are from critic2. Neighbours are listed out to 3.12 Å, or to 1.22 times the nearest one's distance if that is more, and gaps are those on the k-mesh. There is no spin–orbit coupling, zero-point motion or temperature.", "known_errors": "On the cases calculated so far, the main method missed its check against published measurements, most of them taken from abstracts or at second hand: Griffith's toughness was off by 31% (0.18 MPa√m) at the median of 37 measured planes of brittle crystals, and too low in 25, and the order was right in 92% of the pairs whose measurements differ by over 30%. The plane of lowest toughness was one that is seen to cleave most readily in 36 of 47 crystals. In a sample of planes, a finer k-mesh or a thicker slab moved the work by under 1%, but by 3% where a face reconstructs deeply. Single points in a second code, our DFT code, on the same structures gave most works within 2%, and all within about 4%. With dispersion a slab still attracts its images: twice the vacuum raised such functionals' works by up to 0.013 J/m², which is 3% of a layered crystal's. A harder search of the wider cells was then added wherever a wider form competes, except in metallic elements, but such a plane may have a still lower one. The traction is that of the cut of the lowest rigid work, and on the learned potential another cut's peak is over 10% lower in 4% of planes.", "rigid_work_of_separation_J_per_m2": {"r2SCAN": 2.02, "PBEsol": 1.943, "r2SCAN+rVV10": 2.26}, "relaxed_work_of_separation_J_per_m2": {"r2SCAN": 1.262, "PBEsol": 1.204, "r2SCAN+rVV10": 1.496, "HSE06": 1.199}, "agreement_on_the_lowest_work": "The methods span 0.297 J/m², or 23% of their mean size.", "peak_traction_GPa": {"r2SCAN": 13.8, "PBEsol": 13.5, "r2SCAN+rVV10": 14.4}, "agreement_on_the_traction": "The methods span 0.9 GPa, or 6% of their mean size.", "opening_at_the_peak_r2SCAN_ang": 0.6, "Griffith_toughness_r2SCAN_MPa_sqrt_m": [0.344, 0.349], "stiffness_along_the_normal_r2SCAN_GPa": 117, "cut": {"bonds_broken_in_the_cell": "2 In–P of 2.56 Å", "outermost_atoms": "1 In + 1 P on both faces", "gap_between_its_atomic_planes_ang": 2.41, "bonds_broken_per_nm2": 7.0, "rigid_work_per_broken_bond_r2SCAN_eV": 1.8}, "perfect_crystal_r2SCAN": {"space_group": "P6_3mc (186)", "conventional_cell_to_which_the_indices_refer": {"a_ang": 4.168, "c_ang": 6.845, "gamma": 120.0}, "gap_eV": 1.09, "atoms": [{"element": "In", "neighbours_ang": "4 P at 2.557", "bader_charge_e": 0.97}, {"element": "P", "neighbours_ang": "4 In at 2.557", "bader_charge_e": -0.97}]}, "rigid_opening_r2SCAN": {"columns": ["opening_ang", "energy_J_per_m2", "traction_GPa", "gap_eV"], "rows": ["0 | 0.0 | 0.0 | 1.09", "0.15 | 0.063 | 7.62 | 1.04", "0.3 | 0.212 | 11.7 | 0.98", "0.45 | 0.404 | 13.4 | 0.92", "0.6 | 0.61 | 13.8 | 0.86", "0.8 | 0.878 | 12.9 | 0.78", "1.05 | 1.175 | 10.7 | 0.68", "1.4 | 1.492 | 7.37 | 0.55", "1.9 | 1.76 | 3.67 | 0.43", "2.6 | 1.924 | 1.25 | 0.36", "3.6 | 1.992 | 0.31 | 0.35", "apart | 2.019 | – | 0.37"]}, "starts_on_the_coarser_mesh_r2SCAN": [{"start": "the rigid cut", "work_J_per_m2": 1.26, "ended": "as the one given"}, {"start": "a shake of the best", "work_J_per_m2": 1.26}], "relaxed_slab_r2SCAN": {"slab_gap_eV": 1.23, "ionisation_energy_of_the_highest_filled_level_which_may_be_a_surface_state_eV": 5.34, "outermost_atoms_of_either_face": [{"element": "P", "depth_ang": 0.0, "moved_outwards_ang": 0.24, "moved_sideways_ang": 0.15, "neighbours_ang": "1 In at 2.446, 2 In at 2.556", "bader_charge_e": -0.81}, {"element": "In", "depth_ang": 0.76, "moved_outwards_ang": -0.52, "moved_sideways_ang": 0.39, "neighbours_ang": "1 P at 2.446, 2 P at 2.531", "bader_charge_e": 0.86}, {"element": "In", "depth_ang": 1.33, "moved_outwards_ang": 0.11, "moved_sideways_ang": 0.06, "neighbours_ang": "2 P at 2.556, 1 P at 2.601, 1 P at 2.619", "bader_charge_e": 0.94}, {"element": "P", "depth_ang": 1.45, "moved_outwards_ang": 0.0, "moved_sideways_ang": 0.01, "neighbours_ang": "2 In at 2.531, 1 In at 2.600, 1 In at 2.619", "bader_charge_e": -0.95}], "structure": {"cell_ang": [[4.168, 0.0, 0.0], [0.0, 6.845, 0.0], [0.0, 0.0, 28.1]], "atoms_ang": ["In 0.000 -0.396 6.766", "P 0.000 -2.721 6.007", "In 2.084 -3.365 7.339", "P 2.084 -5.981 7.454", "In 2.084 -0.019 9.900", "P 2.084 -2.584 9.821", "In 4.168 -3.404 11.045", "P 4.168 -5.978 11.070", "In 4.168 -0.008 13.470", "P 4.168 -2.572 13.470", "In 6.253 -3.431 14.673", "P 6.253 -5.994 14.673", "In 6.253 0.018 17.097", "P 6.253 -2.555 17.073", "In 8.337 -3.442 18.243", "P 8.337 -6.006 18.322", "In 8.337 0.058 20.803", "P 8.337 -2.558 20.688", "In 10.421 -3.818 21.377", "P 10.421 -6.144 22.136"]}}, "run_times": ["r²SCAN relaxation of the crystal, in VASP (4 atoms): 426 s on 16 vCPUs (Intel Xeon).", "a search of cuts and their faces on the learned potential PET-MAD (20 atoms): 91 s on 16 vCPUs (AMD EPYC).", "r²SCAN relaxation of a slab, in VASP (20 atoms): 1,376 s on 16 vCPUs (AMD EPYC).", "r²SCAN relaxation of a slab, from a shake, in VASP (20 atoms): 1,451 s on 16 vCPUs (Intel Xeon).", "r²SCAN single point of the closed cell, in VASP, 2 runs (20 atoms): 218 to 663 s each on 16 vCPUs (AMD EPYC).", "r²SCAN single point of a slab, in VASP, 3 runs (20 atoms): 304 to 2,332 s each on 16 vCPUs (AMD EPYC).", "r²SCAN single point of a partly opened cut, in VASP, 10 runs (20 atoms): 475 to 1,578 s each on 16 vCPUs (AMD EPYC, Intel Xeon).", "PBEsol relaxation of the crystal, in VASP (4 atoms): 66 s on 16 vCPUs (Intel Xeon).", "PBEsol single point of the closed cell, in VASP (20 atoms): 422 s on 16 vCPUs (AMD EPYC).", "PBEsol single point of a slab, in VASP, 2 runs (20 atoms): 387 to 498 s each on 16 vCPUs (AMD EPYC, Intel Xeon).", "PBEsol single point of a partly opened cut, in VASP (20 atoms): 447 s on 16 vCPUs (AMD EPYC).", "r²SCAN+rVV10 single point of the closed cell, in VASP (20 atoms): 757 s on 16 vCPUs (AMD EPYC).", "r²SCAN+rVV10 single point of a slab, in VASP, 2 runs (20 atoms): 981 to 1,111 s each on 16 vCPUs (AMD EPYC).", "r²SCAN+rVV10 single point of a partly opened cut, in VASP (20 atoms): 885 s on 16 vCPUs (Intel Xeon).", "HSE06 single point of the closed cell, in VASP (20 atoms): 1,663 s on 32 vCPUs (AMD EPYC).", "HSE06 single point of a slab, in VASP (20 atoms): 4,204 s on 32 vCPUs (AMD EPYC).", "a search of faces in a wider cell on the learned potential PET-MAD, 5 runs (40 to 80 atoms): 1,013 to 3,945 s each on 16 vCPUs (AMD EPYC, Intel Xeon).", "r²SCAN phonons and stiffness of the unstrained crystal, in VASP (32 atoms): 4,390 s on 32 vCPUs (AMD EPYC)."]}